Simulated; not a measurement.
{"series": "Selective deposition: Ru(tmm)(CO)₃ [tricarbonyl(trimethylenemethane)ruthenium] on a layer of APTES [(3-aminopropyl)triethoxysilane] on each surface", "what_changes": "the surface", "about": "These values are gathered from the members' own records, and the series may have further members that aren't given here. A pair of members is compared in the methods that have both. The methods disagree on it if two put it in opposite orders, each by more than any stated margin, and it's otherwise too close to tell if one is within that margin. Signs are counted likewise. A percentage is null where the mean size is within the margin. Agreement between methods doesn't show that they're right.", "quantities": [{"quantity": "the whole precursor's adsorption energy on the full layer, in eV", "methods_and_checks": ["Plane-wave PAW DFT on slabs in the DFT code. Learned potentials proposed the structures, r²SCAN+rVV10 converged them, and any other method is a single point on those. Energies have no zero-point terms. Each member has the fastest of its searched reactions, by transition-state theory at 250 °C and 10 Pa, so the sort can change along the series. A product can fall back until its by-product leaves, or until a further step uses it up, which is assumed to take a second. An H atom that splits off an arriving molecule on a metal is assumed not to return. The layer is one packing in a small periodic cell, on an ideal slab, and a missing molecule repeats in every cell. A real layer has a range of gaps, and boundaries and dirt, and can spread aside to make room. A co-reactant can also change it, as by hydrolysing a silane's remaining ligands. So these numbers don't say whether a real film grows. No barrier in a layer has been checked against a measurement. Forty cases on layers were searched again, from another seed and with twice the effort. In r²SCAN+rVV10, 76 bound states moved by 0.06 eV on average (5% of the binding), and three were lower by 0.2 to 0.9 eV. 126 reactions' tops moved by 0.15 eV (13% of their mean distance from the gas's level): 12 were lower by 0.2 to 1.3 eV, and 14 higher by 0.2 to 1.0. So the fastest rate at 250 °C moved over a hundredfold on 17 of 75 faces. Both searches share their potentials and their rules for sites, and can miss the same path. These are calculated steps on ideal slabs, and no forecast of whether or where a film grows, even where the methods agree. A rule that we built on such steps called 22 of 50 published cases of selective deposition rightly (44%), where always saying “no selectivity” gets 25."], "members": [{"member": "amorphous Si₃N₄ with 4.3 NH₂ and 4.3 NH per nm²", "r²SCAN+rVV10": -0.77, "rev-vdW-DF2": -0.69, "optB88-vdW": -1.01, "HSE06-D3(BJ)": -0.76, "ωB97M-V": -0.82}, {"member": "bare Ru(0001)", "note": "It binds more strongly beyond a barrier to its entry.", "r²SCAN+rVV10": -0.61, "rev-vdW-DF2": -0.48, "optB88-vdW": -0.74}, {"member": "bare TiN(100)", "r²SCAN+rVV10": -0.55, "rev-vdW-DF2": -0.42, "optB88-vdW": -0.67}, {"member": "methylated amorphous SiO₂ (a model of SiOCH), with 2.8 Si–CH₃ and 1.4 OH per nm²", "r²SCAN+rVV10": -0.66, "rev-vdW-DF2": -0.6, "optB88-vdW": -0.88, "HSE06-D3(BJ)": -0.73, "ωB97M-V": -0.71}]}, {"quantity": "the energy of the fastest reaction's top on the full layer, from the reactants, in eV", "methods_and_checks": ["Plane-wave PAW DFT on slabs in the DFT code. Learned potentials proposed the structures, r²SCAN+rVV10 converged them, and any other method is a single point on those. Energies have no zero-point terms. Each member has the fastest of its searched reactions, by transition-state theory at 250 °C and 10 Pa, so the sort can change along the series. A product can fall back until its by-product leaves, or until a further step uses it up, which is assumed to take a second. An H atom that splits off an arriving molecule on a metal is assumed not to return. The layer is one packing in a small periodic cell, on an ideal slab, and a missing molecule repeats in every cell. A real layer has a range of gaps, and boundaries and dirt, and can spread aside to make room. A co-reactant can also change it, as by hydrolysing a silane's remaining ligands. So these numbers don't say whether a real film grows. No barrier in a layer has been checked against a measurement. Forty cases on layers were searched again, from another seed and with twice the effort. In r²SCAN+rVV10, 76 bound states moved by 0.06 eV on average (5% of the binding), and three were lower by 0.2 to 0.9 eV. 126 reactions' tops moved by 0.15 eV (13% of their mean distance from the gas's level): 12 were lower by 0.2 to 1.3 eV, and 14 higher by 0.2 to 1.0. So the fastest rate at 250 °C moved over a hundredfold on 17 of 75 faces. Both searches share their potentials and their rules for sites, and can miss the same path. These are calculated steps on ideal slabs, and no forecast of whether or where a film grows, even where the methods agree. A rule that we built on such steps called 22 of 50 published cases of selective deposition rightly (44%), where always saying “no selectivity” gets 25."], "members": [{"member": "amorphous Si₃N₄ with 4.3 NH₂ and 4.3 NH per nm²", "note": "Ru(tmm)(CO)₃ → Ru(tmm)(CO)₂* + CO.", "r²SCAN+rVV10": 1.02, "rev-vdW-DF2": 1.09, "optB88-vdW": 0.7, "HSE06-D3(BJ)": 0.99, "ωB97M-V": 0.74}, {"member": "bare Ru(0001)", "note": "Ru(tmm)(CO)₃ → C₇H₅O₃Ru* + H*, by C–H scission.", "r²SCAN+rVV10": -0.21, "rev-vdW-DF2": 0.09, "optB88-vdW": -0.05}, {"member": "bare TiN(100)", "note": "Ru(tmm)(CO)₃ → Ru(tmm)(CO)₂* + CO*.", "r²SCAN+rVV10": 0.64, "rev-vdW-DF2": 0.9, "optB88-vdW": 0.54}, {"member": "methylated amorphous SiO₂ (a model of SiOCH), with 2.8 Si–CH₃ and 1.4 OH per nm²", "note": "[C₇H₁₈NO₂Si]* + Ru(tmm)(CO)₃ → [C₇H₁₈NO₂Si]Ru(tmm)(CO)₂* + CO, where the inhibitor's group is in square brackets.", "r²SCAN+rVV10": 1.18, "rev-vdW-DF2": 1.22, "optB88-vdW": 0.94, "HSE06-D3(BJ)": 1.24, "ωB97M-V": 1.14}]}, {"quantity": "the whole precursor's adsorption energy on the layer with one molecule missing, in eV", "methods_and_checks": ["Plane-wave PAW DFT on slabs in the DFT code. Learned potentials proposed the structures, r²SCAN+rVV10 converged them, and any other method is a single point on those. Energies have no zero-point terms. Each member has the fastest of its searched reactions, by transition-state theory at 250 °C and 10 Pa, so the sort can change along the series. A product can fall back until its by-product leaves, or until a further step uses it up, which is assumed to take a second. An H atom that splits off an arriving molecule on a metal is assumed not to return. The layer is one packing in a small periodic cell, on an ideal slab, and a missing molecule repeats in every cell. A real layer has a range of gaps, and boundaries and dirt, and can spread aside to make room. A co-reactant can also change it, as by hydrolysing a silane's remaining ligands. So these numbers don't say whether a real film grows. No barrier in a layer has been checked against a measurement. Forty cases on layers were searched again, from another seed and with twice the effort. In r²SCAN+rVV10, 76 bound states moved by 0.06 eV on average (5% of the binding), and three were lower by 0.2 to 0.9 eV. 126 reactions' tops moved by 0.15 eV (13% of their mean distance from the gas's level): 12 were lower by 0.2 to 1.3 eV, and 14 higher by 0.2 to 1.0. So the fastest rate at 250 °C moved over a hundredfold on 17 of 75 faces. Both searches share their potentials and their rules for sites, and can miss the same path. These are calculated steps on ideal slabs, and no forecast of whether or where a film grows, even where the methods agree. A rule that we built on such steps called 22 of 50 published cases of selective deposition rightly (44%), where always saying “no selectivity” gets 25."], "members": [{"member": "amorphous Si₃N₄ with 4.3 NH₂ and 4.3 NH per nm²", "r²SCAN+rVV10": -0.84, "rev-vdW-DF2": -0.72, "optB88-vdW": -1.06, "HSE06-D3(BJ)": -0.89, "ωB97M-V": -0.91}, {"member": "bare Ru(0001)", "r²SCAN+rVV10": -1.14, "rev-vdW-DF2": -0.84, "optB88-vdW": -0.89}, {"member": "bare TiN(100)", "r²SCAN+rVV10": -1.82, "rev-vdW-DF2": -1.3, "optB88-vdW": -1.6}]}, {"quantity": "the energy of the fastest reaction's top on the layer with one molecule missing, from the reactants, in eV", "methods_and_checks": ["Plane-wave PAW DFT on slabs in the DFT code. Learned potentials proposed the structures, r²SCAN+rVV10 converged them, and any other method is a single point on those. Energies have no zero-point terms. Each member has the fastest of its searched reactions, by transition-state theory at 250 °C and 10 Pa, so the sort can change along the series. A product can fall back until its by-product leaves, or until a further step uses it up, which is assumed to take a second. An H atom that splits off an arriving molecule on a metal is assumed not to return. The layer is one packing in a small periodic cell, on an ideal slab, and a missing molecule repeats in every cell. A real layer has a range of gaps, and boundaries and dirt, and can spread aside to make room. A co-reactant can also change it, as by hydrolysing a silane's remaining ligands. So these numbers don't say whether a real film grows. No barrier in a layer has been checked against a measurement. Forty cases on layers were searched again, from another seed and with twice the effort. In r²SCAN+rVV10, 76 bound states moved by 0.06 eV on average (5% of the binding), and three were lower by 0.2 to 0.9 eV. 126 reactions' tops moved by 0.15 eV (13% of their mean distance from the gas's level): 12 were lower by 0.2 to 1.3 eV, and 14 higher by 0.2 to 1.0. So the fastest rate at 250 °C moved over a hundredfold on 17 of 75 faces. Both searches share their potentials and their rules for sites, and can miss the same path. These are calculated steps on ideal slabs, and no forecast of whether or where a film grows, even where the methods agree. A rule that we built on such steps called 22 of 50 published cases of selective deposition rightly (44%), where always saying “no selectivity” gets 25."], "members": [{"member": "amorphous Si₃N₄ with 4.3 NH₂ and 4.3 NH per nm²", "note": "Ru(tmm)(CO)₃ → Ru(tmm)(CO)₂* + CO.", "r²SCAN+rVV10": 0.84, "rev-vdW-DF2": 0.91, "optB88-vdW": 0.52, "HSE06-D3(BJ)": 0.85, "ωB97M-V": 0.71}, {"member": "bare Ru(0001)", "note": "Ru(tmm)(CO)₃ → Ru(tmm)(CO)₂* + CO*. Its top is a constrained structure, and no saddle.", "r²SCAN+rVV10": -4.05, "rev-vdW-DF2": -3.41, "optB88-vdW": -3.3}, {"member": "bare TiN(100)", "note": "No further reaction was searched, since in the learned potential the precursor reacts freely with the face itself. The products of scission of its Ru–CO bond didn't keep their bonds as DFT relaxed them."}]}]}